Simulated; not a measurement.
{"material": "amorphous As₅₂Te₄₈", "family": "chalcogenide glasses", "design": {"Ge": 0, "As": 52, "Sb": 0, "Si": 0, "Ga": 0, "chalcogens": {"Te": 100}}, "nominal_atomic_percent": {"As": 52, "Te": 48.0}, "method": "One small cell of this glass, which a learned potential quenched from the melt. r²SCAN-D3 in the DFT code relaxed the atoms without spin, in a cell whose volume the potential had set, and HSE06 was run on the result. A gap lies between a cell's highest filled and lowest empty levels at Γ. The gap without tail states leaves about four orbitals per hundred atoms out of each band. The formation energy is from the elements' crystals, with no correction. The quench is many orders of magnitude faster than any real melt's, and the glass has no hydrogen or pores, so a deposited film may be denser or lighter. This composition may crystallise or unmix when it is really melted. In tests r²SCAN-D3 lowered the potential's resting cells by 20 to 75 meV/atom, so the potential's structures are approximate.", "check_against_measurements": "None of these values has been checked against measurements.", "atoms_in_the_cell": {"As": 42, "Te": 39}, "shows_crystalline_order": false, "formation_energy_ev_per_atom": 0.109, "r2scan_gap_ev": 0.419, "r2scan_gap_without_tail_states_ev": 1.021, "hse06_gap_ev": 0.717, "hse06_gap_without_tail_states_ev": 1.33, "relaxation": {"converged": true, "steps": 16, "energy_change_ev": -3.005, "largest_force_left_ev_per_angstrom": 0.042}, "structure_from_the_learned_potential": {"cubic_cell_side_angstrom": 13.644, "positions_angstrom": {"As": [[2.7, 3.09, 8.477], [1.38, 10.777, 7.562], [6.344, 3.965, 8.986], [6.362, 10.826, 2.275], [9.546, 2.241, 0.663], [10.611, 9.685, 13.251], [13.263, 1.827, 3.288], [11.162, 0.057, 8.759], [8.327, 8.668, 13.377], [2.839, 13.369, 10.197], [13.086, 5.637, 3.782], [9.424, 8.968, 9.349], [5.174, 5.529, 7.441], [10.402, 5.952, 13.17], [1.419, 0.983, 8.544], [10.869, 0.054, 5.102], [2.905, 8.721, 10.61], [1.936, 2.715, 3.438], [2.884, 6.516, 9.52], [10.054, 11.726, 1.063], [0.985, 6.948, 7.938], [1.678, 5.169, 11.247], [11.906, 3.842, 2.555], [2.12, 1.434, 11.888], [8.551, 8.008, 2.249], [1.137, 4.377, 5.135], [13.251, 8.604, 9.204], [9.109, 1.446, 9.21], [2.095, 8.652, 6.434], [3.347, 3.331, 10.861], [4.652, 4.073, 5.511], [6.093, 8.343, 2.515], [4.055, 5.522, 1.369], [4.347, 8.742, 7.465], [7.755, 0.023, 7.648], [4.281, 8.286, 12.709], [8.289, 0.55, 11.424], [7.83, 2.753, 12.589], [3.212, 13.536, 2.33], [0.605, 8.405, 11.485], [8.039, 0.873, 2.13], [5.171, 0.62, 10.314]], "Te": [[9.904, 12.034, 7.024], [13.513, 0.653, 0.963], [4.809, 0.422, 0.275], [7.403, 7.986, 10.613], [9.393, 4.385, 11.261], [6.956, 10.913, 13.353], [10.329, 7.989, 5.693], [2.536, 0.508, 5.812], [2.492, 7.598, 0.841], [11.92, 1.728, 6.86], [12.562, 4.48, 0.082], [8.744, 5.413, 1.542], [13.474, 4.313, 9.559], [12.485, 11.948, 2.111], [10.329, 10.926, 10.885], [4.877, 13.423, 4.333], [2.809, 11.498, 12.84], [8.895, 1.692, 4.485], [8.797, 10.997, 3.349], [11.989, 7.993, 1.916], [6.734, 4.598, 3.985], [5.238, 5.831, 12.633], [2.781, 10.938, 1.941], [0.744, 12.051, 5.327], [3.978, 11.312, 7.704], [5.947, 8.89, 5.182], [0.167, 10.933, 12.099], [2.169, 3.718, 0.987], [11.276, 5.4, 5.7], [11.21, 7.04, 9.754], [12.309, 9.437, 4.241], [5.996, 2.564, 1.882], [7.39, 6.617, 6.384], [3.075, 6.028, 4.594], [13.38, 1.687, 10.729], [10.611, 0.43, 12.65], [6.614, 12.152, 9.498], [5.103, 1.828, 7.903], [8.564, 4.118, 7.626]]}}, "structure_relaxed_by_dft": {"cubic_cell_side_angstrom": 13.644, "positions_angstrom": {"As": [[2.324, 3.02, 8.62], [1.337, 10.54, 7.578], [6.561, 3.505, 8.85], [6.134, 10.969, 2.106], [9.459, 2.131, 0.595], [10.499, 9.702, 13.252], [12.92, 2.196, 3.422], [11.437, 0.454, 9.056], [8.185, 8.783, 13.172], [3.111, 13.23, 10.276], [13.276, 5.902, 4.003], [9.84, 8.798, 9.144], [5.235, 5.208, 7.586], [10.262, 5.991, 13.095], [1.444, 0.736, 8.76], [10.994, 13.57, 5.141], [2.858, 8.818, 10.842], [1.721, 2.668, 3.655], [3.288, 6.695, 9.717], [9.943, 11.715, 1.0], [1.332, 6.733, 8.146], [2.516, 5.138, 11.543], [11.82, 4.356, 2.752], [2.762, 1.33, 12.027], [8.343, 8.121, 1.952], [1.204, 4.448, 5.266], [13.371, 8.341, 9.131], [9.104, 1.303, 9.133], [1.948, 8.446, 6.37], [3.734, 3.163, 10.662], [4.946, 3.984, 5.445], [5.911, 8.498, 2.402], [3.8, 5.768, 1.76], [4.331, 8.607, 6.962], [8.061, 13.326, 7.475], [3.976, 8.454, 13.035], [8.221, 0.53, 11.32], [7.745, 2.687, 12.498], [3.245, 0.175, 2.201], [0.517, 8.41, 11.471], [7.891, 0.891, 2.183], [5.484, 0.267, 9.858]], "Te": [[10.051, 11.759, 6.859], [13.03, 0.96, 1.143], [4.834, 0.606, 13.582], [7.567, 7.71, 9.885], [9.303, 4.428, 11.243], [6.845, 11.061, 13.184], [10.031, 7.769, 5.398], [2.336, 0.388, 6.274], [2.131, 7.742, 1.17], [11.906, 1.791, 6.821], [12.575, 4.885, 0.314], [8.308, 5.551, 1.15], [0.003, 4.114, 9.304], [12.544, 11.803, 1.781], [10.249, 10.827, 10.746], [4.859, 13.428, 4.102], [2.571, 11.32, 13.014], [9.004, 1.632, 4.507], [8.572, 11.024, 3.278], [12.095, 8.628, 1.884], [7.016, 4.65, 4.007], [4.821, 5.855, 12.722], [2.596, 11.24, 2.144], [0.571, 12.011, 5.523], [3.922, 11.106, 7.58], [6.199, 9.154, 4.968], [0.044, 10.98, 11.826], [2.147, 3.768, 1.277], [11.847, 5.863, 6.231], [11.389, 6.728, 9.823], [11.831, 9.645, 4.428], [6.047, 2.83, 2.045], [7.489, 6.594, 7.205], [3.271, 5.947, 4.679], [12.478, 2.092, 10.902], [10.52, 0.252, 12.65], [6.758, 11.692, 9.071], [5.373, 1.53, 7.542], [8.831, 3.99, 7.603]]}}, "run_times": ["a learned potential's quench at 0.5 K/ps in LAMMPS, 4 melts to a run, 4 runs (400 atoms): 5,755 to 6,341 s each on 4 vCPUs (AMD EPYC).", "a learned potential's quench of 6 small cells in LAMMPS (81 atoms): 213 s on 4 vCPUs (AMD EPYC).", "r²SCAN-D3 relaxation, 6 runs (80 to 81 atoms): 143 to 924 s each on 16 vCPUs (AMD EPYC, Intel Xeon).", "r²SCAN-D3 single point, 6 runs (80 to 81 atoms): 12 to 24 s each on 16 vCPUs (Intel Xeon).", "HSE06 single point, 6 runs (80 to 81 atoms): 33 to 65 s each on 16 vCPUs (AMD EPYC, Intel Xeon)."]}